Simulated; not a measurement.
{"reaction": "MoO2Cl2 + Ga(CH3)3 → MoO2(CH3)Cl + Ga(CH3)2Cl", "what": "Exchange of ligands in the gas: Cl on Mo changes places with CH3 on the Ga of Ga(CH3)3.", "about": "One reaction of two uncharged molecules in the gas. The first is a precursor for atomic layer or chemical vapour deposition, a fragment of one or the product of its earlier exchanges, and the other a co-reactant, etchant, by-product or radical that it may meet. Such reactions run where doses overlap, and are only analogues of those on a surface. The reaction was listed by rule, so the same pair may react faster in another way, and its molecules may never have been made. Each is taken as a monomer, though some, such as BH3 and many of Al's, dimerise. Formulas show which atoms are joined, and no multiple bonds.", "method": {"program": "PySCF 2.15.1, in Gaussian basis sets with density fitting. Elements beyond Kr have scalar-relativistic core potentials, and lighter ones no relativity.", "search": "The learned potential OrbMol-v2 searched each molecule's shapes, conformers and spins. It sought the path from random guesses with the bonds half made, and by drawing the free molecules together, and followed each saddle down on both sides. Isomers of one complex are taken to interconvert freely.", "structures": "The lowest few forms of each molecule and the lowest path's saddles were relaxed in ωB97X-D3(BJ), in def2-TZVP with def2-SVP on C and H. So were that path's intermediates, and the reactants' complex and the deepest one where the potential binds them by over 34 kJ/mol, in one whole spin. That functional also gave the harmonic vibrations (by finite differences), the dipoles, the Mayer bond orders and the Hirshfeld charges, whose free atoms are spherical, spin-restricted Hartree–Fock ones.", "energies": "Single points on those structures in def2-TZVPD, with no counterpoise correction. ωB97M-V is the main method, and each molecule has the spin that is lowest in it. Open shells are unrestricted, and so is a singlet saddle, pair's complex or molecule with a partly filled d shell, where ωB97X-D3(BJ) finds that lower. Those states were tested for stability only in that functional, from which the others start. The d⁰ molecules of Cr, Ru and Os were tested too, unless a doubt says otherwise, but are taken as open shells only where all four functionals prefer that by 8 kJ/mol or more, since exact exchange favours it. Other singlet molecules are restricted and untested. r²SCAN has no exact exchange, and usually puts barriers too low. Spin–orbit coupling is left out, but for the levels of free O, OH and halogen atoms, which are from separate first-order PBE0 runs in our DFT code.", "CCSD(T)": "On restricted Hartree–Fock orbitals with a frozen core, in def2-TZVPP, plus MP2's change on going to def2-QZVPP. It isn't extrapolated to a complete basis. Transition metals' outer s and p shells, and the d shells of Ga to Br and In to I, are correlated in these valence bases with no counterpoise correction, which overbinds their saddles and complexes (by up to 26 kJ/mol, or 39%, in a few tests in MP2).", "thermal_terms": "Ideal gases at 1 bar, of rigid rotors with unscaled harmonic vibrations, each in one conformer. The entropy of modes under about 100 cm⁻¹ is damped by Grimme's formula. All the methods share these terms.", "rates": "Transition-state theory from the free reactants over each saddle, with Eckart's tunnelling. That is in series with their meeting, as hard spheres 5 Å across, and with the products' parting, by detailed balance with such a meeting (or for a single product, with its falling apart at kT/h). They're forward rates, in the limit of high pressure, with any complex in a steady state. An error of 10 kJ/mol changes one eightfold at 300 °C. The shared entropies' error can be tenfold too, and isn't in the spread."}, "known_errors": ["Against measurements on small molecules, ωB97M-V missed three of our five marks. Its reaction enthalpies are off by 7 kJ/mol on average (8%) in 27 cases with no transition metal, which passed, and by 20 (24%) in 14 with one, which missed. Its 16 rates of abstraction are off threefold on average, which passed. Its 12 other rates are off twentyfold, and their changes between like cases by 106%, which missed. The worst are its only two of transition metals: Ti(NMe2)4 with NH3 is ten million times too slow, for no known reason, and Fe(CO)4 with H2, which changes spin, 20,000 times too fast. Its 20 activation energies are off by 7 kJ/mol (42%), which missed. In that order CCSD(T), which lacks that Ti case, is off by 6%, 16%, elevenfold, eightfold and 21%. Four more cases have no calculated rate. Nearly all the rates are of silanes and germanes, and none is of Mo, W, Ru, Rh or Ir, nor of an exchange between centres, a silylation, an addition to an oxo or a transfer of O.", "In 47 random cases with a rate, most of them small, a separate search from other random starts gave one over ten times higher in 1 (2%), by 300,000 times, and over ten times lower in 2.", "DFT refines only the potential's lowest saddle for a stage, unless that fails. "], "molecules": {"MoO2Cl2": {"spin": "singlet", "reacting_bonds": ["Mo–Cl 2.24 Å, order 1.00"], "charges_e": ["Mo +0.89"], "dipole_D": 1.02, "symmetry_number": 2}, "Ga(CH3)3": {"spin": "singlet", "reacting_bonds": ["Ga–C 1.97 Å, order 1.03"], "charges_e": ["Ga +0.52"], "dipole_D": 0.0, "symmetry_number": 6}, "MoO2(CH3)Cl": {"spin": "singlet", "reacting_bonds": ["Mo–C 2.09 Å, order 1.06"], "charges_e": ["Mo +0.89"], "dipole_D": 2.48, "symmetry_number": 1}, "Ga(CH3)2Cl": {"spin": "singlet", "reacting_bonds": ["Ga–Cl 2.17 Å, order 1.04"], "charges_e": ["Ga +0.53"], "dipole_D": 2.94, "symmetry_number": 2}}, "reaction_enthalpy_at_298_K_kJ_mol": {"ωB97M-V": -34.2, "PW6B95-D3(BJ)": -31.0, "PBE0-D3(BJ)": -30.9, "r²SCAN-D4": -26.6, "CCSD(T)": -26.0, "range": "8.2 kJ/mol, 28% of their mean size", "signs": "agree"}, "of_which_zero_point_kJ_mol": 1.2, "reaction_entropy_at_298_K_J_mol_K": 8.5, "ωB97M-V_reaction_free_energy_at_1_bar_kJ_mol": {"100 °C": -37.7, "200 °C": -39.0, "300 °C": -40.4, "400 °C": -41.9}, "paths": [{"whole_spin": "singlet", "tries": 152, "path": "The lowest found. A lower one may exist.", "stages": [{"imaginary_mode_cm-1": "109i", "enthalpy_over_the_free_reactants_at_298_K_kJ_mol": {"ωB97M-V": -1.2, "PW6B95-D3(BJ)": -6.6, "PBE0-D3(BJ)": -4.6, "r²SCAN-D4": -11.0, "range": "9.8 kJ/mol, of values near zero", "signs": "too near zero to tell"}, "of_which_zero_point_kJ_mol": 5.8, "entropy_at_298_K_J_mol_K": -183.4, "parting": ["Mo–Cl 2.26 Å, order 1.04", "Ga–C 2.03 Å, order 0.80"], "forming": ["Mo–C 2.91 Å, order 0.28", "Ga–Cl 3.88 Å, order 0.00"], "other_bonds_between_the_two": ["O–Ga 2.21 Å, order 0.18"], "charge_on_the_first_reactants_atoms_e": 0.06, "structure_Å": "Mo 0.00 0.00 0.00; Cl 0.22 0.69 2.11; Cl -2.25 -0.23 -0.03; O 0.72 1.22 -0.92; O 0.92 -1.37 -0.07; Ga 0.05 0.81 -2.98; C -1.48 2.05 -3.05; H -2.20 1.87 -2.24; H -2.03 1.92 -4.00; H -1.15 3.09 -3.00; C 1.75 1.05 -3.93; H 2.05 2.11 -3.98; H 2.56 0.49 -3.43; H 1.68 0.67 -4.96; C -0.34 -1.15 -2.65; H -1.05 -1.61 -1.96; H -0.82 -1.28 -3.64; H 0.58 -1.75 -2.66"}], "lowest_complexes_found": [{"what": "the products' complex", "enthalpy_over_the_free_reactants_at_298_K_kJ_mol": {"ωB97M-V": -100.8, "PW6B95-D3(BJ)": -99.1, "PBE0-D3(BJ)": -96.8, "r²SCAN-D4": -96.5, "range": "4.3 kJ/mol, 4% of their mean size", "signs": "agree"}, "entropy_at_298_K_J_mol_K": -171.8, "parting": ["Mo–Cl 2.71 Å, order 0.50", "Ga–C 4.13 Å, order 0.00"], "forming": ["Mo–C 2.10 Å, order 1.11", "Ga–Cl 2.32 Å, order 0.55"], "other_bonds_between_the_two": ["O–Ga 2.05 Å, order 0.38"], "charge_on_the_first_reactants_atoms_e": -0.12}, {"what": "the reactants' complex", "enthalpy_over_the_free_reactants_at_298_K_kJ_mol": {"ωB97M-V": -25.5, "PW6B95-D3(BJ)": -27.1, "PBE0-D3(BJ)": -25.4, "r²SCAN-D4": -27.9, "range": "2.5 kJ/mol, 9% of their mean size", "signs": "agree"}, "entropy_at_298_K_J_mol_K": -158.2, "parting": ["Mo–Cl 2.23 Å, order 1.05", "Ga–C 1.99 Å, order 0.98"], "forming": ["Mo–C 3.47 Å, order 0.06", "Ga–Cl 4.10 Å, order 0.00"], "charge_on_the_first_reactants_atoms_e": 0.14}]}], "rates": {"°C": [100, 200, 300, 400], "log10_rate_constant_cm3_per_molecule_and_s": {"ωB97M-V": [-15.9, -15.7, -15.6, -15.5], "PW6B95-D3(BJ)": [-15.1, -15.1, -15.1, -15.1], "PBE0-D3(BJ)": [-15.4, -15.4, -15.3, -15.2], "r²SCAN-D4": [-14.5, -14.6, -14.7, -14.7], "range": [1.4, 1.1, 0.9, 0.8]}, "ωB97M-V_log10_chance_per_collision": [-6.3, -6.2, -6.1, -6.0], "ωB97M-V_limited_at_300_°C_by": "a saddle", "ωB97M-V_tunnelling_factor_at_the_highest_saddle": [1.0, 1.0, 1.0, 1.0]}, "doubts": ["Some of these results are doubtful; see the notes after them."], "notes_on_the_results": {"doubts": ["Its highest saddle lies below the free reactants in electronic energy, where transition-state theory overstates the rate. No barrier was sought on the way into the complex before it."]}, "run_times": ["search over shapes, conformers and spins, with the learned potential OrbMol-v2, 4 runs (5 to 13 atoms): 19 to 27 s each on 4 vCPUs (AMD EPYC, Intel Xeon).", "ωB97X-D3(BJ) relaxations and vibrations, and single points in four functionals, in PySCF, 2 runs (5 to 8 atoms): 182 to 196 s each on 8 vCPUs (Intel Xeon).", "ωB97X-D3(BJ) relaxations and vibrations, and single points in four functionals, in PySCF, 2 runs (10 to 13 atoms): 248 to 341 s each on 4 vCPUs (Intel Xeon).", "search for a reaction's path, with the learned potential OrbMol-v2, 2 runs (18 atoms): 737 to 816 s each on 16 vCPUs (AMD EPYC).", "ωB97X-D3(BJ) saddle search and vibrations, and single points in four functionals, in PySCF (18 atoms): 1,605 s on 16 vCPUs (AMD EPYC).", "ωB97X-D3(BJ) relaxation of a complex, its vibrations, and single points in four functionals, in PySCF, 2 runs (18 atoms): 1,400 to 2,194 s each on 16 vCPUs (AMD EPYC, Intel Xeon).", "CCSD(T) in a triple-zeta basis, and MP2 in that and a quadruple-zeta one, in PySCF, 4 runs (5 to 13 atoms): 296 to 600 s each on 8 vCPUs (AMD EPYC, Intel Xeon)."]}